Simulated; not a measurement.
{"material": "Pm-3n Nb₃Sn(110) on R-3m RbDyO₂(10-14)", "family": "metals on semiconductors and insulators", "design": {"substrate": "RbDyO2", "film": "Nb3Sn", "fit": 1}, "method": "One abrupt interface between two stoichiometric slabs in vacuum, at 0 K, with the film strained to the substrate. Indices are on the axes of each space group's standard setting. Each crystal was relaxed beforehand in r²SCAN+rVV10 in VASP. The learned potential PET-MAD ranked its faces and endings, and with D3 chose the arrangement, and but for magnetic metals and some other magnets set the film's thinning and inner displacements and each slab's far face, which DFT holds as they are. r²SCAN+rVV10 in our DFT code (PAW, 480 eV, dipole correction) relaxed up to 6 Å on each side of the interface, and the same atoms of each slab alone, for up to three pairs of endings. The values are those of the pair with the highest work of separation less the cost of its two cuts, which is the potential's less what the bare slabs gain in DFT. Band edges are those of the unstrained bulk crystals in HSE06, plus any spin–orbit shift from r²SCAN in VASP, lined up by the atoms' potentials in each slab's middle, and followed to the interface along any field there.", "check_against_measurements": {"summary": "The barriers were compared with published measurements on 249 pairs, whatever face was measured and with a pair's two barriers related by its measured gap, and were 0.45 eV off for electrons and 0.53 for holes (root mean square), with the largest misses on wide gaps. Their differences between two substrates under one metal beat predicting none, though for electrons only narrowly without the gaps of over 5 eV, but those between two metals on one substrate didn't: they were 0.44 eV off against 0.38, though 70% of those measured at 0.2 eV or more had the right sign. The works were compared with those of 62 pairs, mostly from liquid drops on ceramics or glass and then raised by 28% (the median by which the solid metals' calculated surface energies exceed their liquids' measured surface tensions), and were 0.76 J/m² too high on average, most of all on nitrides, SiC and diamond, and their differences were worse than predicting none (1.04 against 0.54 J/m²). The dipole is unchecked. Where two metals' barriers were calculated to differ by 0.65 eV or more, the measured difference was typically a third of that, so a ranking of metals is the calculation's, and may not hold in real contacts. The 25 electron barriers that were calculated at 0.6 eV or less, with 1.5 eV or more for holes, were 0.5 eV too low on average. About a fifth of the library was added after this comparison: most of its magnets, ordered alloys and semimetals, every crystal of over 24 atoms, and those with Pr, Nd or a noble gas. Eleven electron barriers with those metals, seven of them Cr's, were then 0.77 eV off, or 0.43 without Cr on BN, which was 2.2 eV too low. Three more were stopped unfinished.", "properties": {"electron barrier": {"bar": "missed, with an error in a change of substrate of 0.63 eV, against a bar of 0.40 and 1.31 for predicting no change", "least_change_taken_as_resolved": "0.65 eV"}, "hole barrier": {"bar": "missed, with an error in a change of substrate of 0.80 eV, against a bar of 0.40 and 1.71 for predicting no change", "least_change_taken_as_resolved": "0.8 eV"}}, "failed": {"a barrier's change between two metals on one substrate": "an error of 0.44 eV, against a bar of 0.40 and 0.38 for predicting no change", "work of separation": "an error in a change of 1.04 J/m², against a bar of 0.45 and 0.54 for predicting no change"}}, "known_limit": "Against measurements of liquid metals on crystals with a gap, this method's works of separation did worse than predicting no change. They are those of ideal, clean faces, and can be many times the measured ones, above all on diamond, SiC and nitrides. Where our DFT code holds a lanthanide's 4f shell in the core, it uses pslibrary's PAW files with an added f projector. That projector was set by agreement with VASP, so a repeat in VASP isn't wholly independent.", "warnings": ["The 4f electrons of Dy are held in the core, as for a trivalent atom, by pslibrary's PAW files with an added f projector that was set by agreement with VASP.", "Nothing tests how far the two crystals would react in time, or whether this interface could be grown. Other faces, endings or oxygen contents can give very different values."], "caution": "Some of these results are doubtful; see the notes after them.", "substrate": {"formula": "RbDyO2", "space_group": "R-3m", "lattice_lengths_A": [3.466, 3.466, 19.428], "face": "(10-14)", "cells_in_the_ending": 1, "outer_planes_before_relaxing": "RbDyO, O at 0.5 Å, RbDyO at 2.7 Å", "on_the_relaxed_bare_face": "each element's outermost atom lies at a depth of 0.0 Å for Rb, 0.2 Å for O and 0.5 Å for Dy", "hse06_gap_eV": 5.04, "r2scan_rvv10_gap_without_spin_orbit_coupling_eV": 4.04, "spin_orbit_coupling_included": true, "bare_ionisation_energy_eV": 4.73, "bare_electron_affinity_eV": -0.31}, "film": {"formula": "Nb3Sn", "space_group": "Pm-3n", "lattice_lengths_A": [5.291, 5.291, 5.291], "face": "(110)", "cells_in_the_ending": 1, "outer_planes_before_relaxing": "Nb₂, Nb₂ at 0.9 Å, Nb₂ at 1.9 Å, Sn₂ at 2.8 Å", "on_the_relaxed_bare_face": "each element's outermost atom lies at a depth of 0.0 Å for Nb and 2.7 Å for Sn", "note": "The lattice lengths are the unstrained crystal's, and the bare levels the strained film's.", "bare_work_function_eV": 3.71}, "fit": "2 cells of Nb₃Sn(110) on 3 of RbDyO₂(10-14), with [1-10] along [20-2-1], in 79.2 Å² and 160 atoms; the film is strained by +1.7% and −1.7% in the plane and +0.0% along its normal", "values": {"electron_barrier_eV": 0.72, "hole_barrier_eV": 4.32, "work_of_separation_J_per_m2": 1.51, "shortest_distance_across_A": 2.05, "interface_dipole_eV": 3.3}, "standard_errors": {"electron_barrier_eV": 0.07, "hole_barrier_eV": 0.07, "interface_dipole_eV": 0.07}, "definitions": {"electron_barrier_eV": "The substrate's conduction edge less the Fermi level.", "hole_barrier_eV": "The Fermi level less the substrate's valence edge.", "work_of_separation_J_per_m2": "The energy to part the interface into two relaxed slabs, with the film still strained.", "shortest_distance_across_A": "The shortest distance between an atom of the substrate and one of the film.", "interface_dipole_eV": "How far joining raises the film's levels against the substrate's, from where a common vacuum level puts them.", "standard_errors": "Rough allowances for tied endings, a field in a slab, charge in r²SCAN's bands or a semimetal's gap on the k-mesh. They aren't statistical, and leave out the method's own error."}, "search": ["the learned potential PET-MAD, with D3's dispersion, relaxed 32 placings of 3 pairs of endings, and has a work of separation of 1.56 J/m² for this one", "RbDyO₂ ends, before relaxing and in one cell of its face, in RbDyO, O at 0.5 Å, RbDyO at 2.7 Å", "Nb₃Sn ends, before relaxing and in one cell of its face, in Nb₂, Nb₂ at 0.9 Å, Nb₂ at 1.9 Å, Sn₂ at 2.8 Å", "the potential has no spin, and was given Y in place of Dy"], "other_endings": ["in the same DFT with Nb₃Sn ending in Sn, Nb₂ at 0.9 Å, Nb₂ at 1.9 Å, Nb₂ at 2.8 Å (the cut goes through a plane of Sn₂, and leaves it partly filled, with Sn), which ranks 0.50 J/m² behind: electron barrier 1.75 eV, hole barrier 3.29 eV, dipole +3.08 eV and work of separation 1.05 J/m², with a bare work function of 4.52 eV for Nb₃Sn and Nb–O nearest across (its joined cell's furthest atom, of O, moved 0.74 Å)", "in the same DFT with Nb₃Sn ending in Sn₂, Nb₂ at 0.9 Å, Nb₂ at 1.9 Å, Nb₂ at 2.8 Å, which ranks 0.85 J/m² behind: electron barrier 2.69 eV, hole barrier 2.35 eV, dipole +2.27 eV and work of separation 0.69 J/m², with a bare work function of 4.65 eV for Nb₃Sn and Sn–O nearest across (its joined cell's furthest atom, of Rb, moved 0.37 Å)"], "bonding": "shortest distance across 2.05 Å (Nb–O, the film's atom first); contacts within 1.17 times their covalent radii and 0.7 Å of both atoms' shortest: Nb–O 5.1 per nm² at 2.05–2.29 Å, Nb–Rb 6.3 per nm² at 3.44–3.95 Å", "structure": {"cell_A": [[0.0, 7.613, 0.0], [-10.399, 0.0, 0.0], [0.0, 0.0, 48.0]], "symbols": "O Rb Dy O O Rb Dy O O Rb Dy O O Rb Dy O O Rb Dy O O Rb Dy O O Rb Dy O O Rb Dy O O Rb Dy O O Rb Dy O O Rb Dy O O Rb Dy O O Rb Dy O O Rb Dy O O Rb Dy O O Rb Dy O O Rb Dy O O Rb Dy O O Rb Dy O O Rb Dy O O Rb Dy O O Rb Dy O O Rb Dy O O Rb Dy O Sn Sn Nb Nb Nb Nb Nb Nb Sn Sn Nb Nb Nb Nb Nb Nb Sn Sn Nb Nb Nb Nb Nb Nb Sn Sn Nb Nb Nb Nb Nb Nb Sn Sn Nb Nb Nb Nb Nb Nb Sn Sn Nb Nb Nb Nb Nb Nb Sn Sn Nb Nb Nb Nb Nb Nb Sn Sn Nb Nb Nb Nb Nb Nb", "substrate_atoms": 96, "positions_from_the_learned_potential_A": [[-3.47, 6.51, 6.92], [-5.19, 4.13, 6.64], [-5.2, 0.28, 7.18], [-3.47, 1.85, 7.29], [-5.2, 0.47, 9.36], [-3.46, 5.7, 9.57], [-3.47, 2.0, 9.57], [-5.2, 3.46, 9.85], [-3.47, 2.03, 11.91], [-5.2, 7.33, 12.15], [-5.2, 3.53, 12.15], [-3.47, 5.03, 12.4], [-5.2, 3.61, 14.46], [-3.47, 1.3, 14.71], [-3.47, 5.11, 14.71], [-5.2, 6.61, 14.96], [-3.47, 5.19, 17.01], [-5.2, 2.88, 17.26], [-5.2, 6.68, 17.26], [-3.47, 0.57, 17.51], [-5.2, 6.76, 19.57], [-3.47, 4.46, 19.82], [-3.47, 0.65, 19.82], [-5.2, 2.15, 20.07], [-3.44, 0.77, 22.15], [-5.18, 6.12, 22.46], [-5.2, 2.25, 22.37], [-3.41, 3.72, 22.61], [-5.19, 2.48, 24.55], [-6.88, 0.04, 25.19], [-6.86, 3.85, 24.98], [-5.16, 5.3, 25.44], [-0.0, 6.51, 6.92], [-1.72, 4.13, 6.64], [-1.74, 0.28, 7.18], [-0.0, 1.85, 7.29], [-1.73, 0.47, 9.36], [-10.4, 5.7, 9.57], [-0.0, 2.0, 9.57], [-1.73, 3.46, 9.85], [-0.0, 2.03, 11.91], [-1.73, 7.33, 12.15], [-1.73, 3.53, 12.15], [-0.0, 5.03, 12.4], [-1.73, 3.61, 14.46], [-0.0, 1.3, 14.71], [-0.0, 5.11, 14.71], [-1.73, 6.61, 14.96], [-0.0, 5.19, 17.01], [-1.73, 2.88, 17.26], [-1.73, 6.68, 17.26], [-0.0, 0.57, 17.51], [-1.73, 6.76, 19.57], [-0.0, 4.46, 19.82], [-0.0, 0.65, 19.82], [-1.73, 2.15, 20.07], [-0.0, 0.76, 22.14], [-1.73, 6.1, 22.29], [-1.74, 2.23, 22.25], [-10.38, 3.6, 22.8], [-1.82, 2.46, 25.39], [-3.51, 0.16, 25.16], [-3.43, 3.95, 24.88], [-1.72, 5.3, 24.73], [-6.94, 6.51, 6.92], [-8.66, 4.13, 6.64], [-8.67, 0.28, 7.18], [-6.94, 1.85, 7.29], [-8.67, 0.47, 9.36], [-6.93, 5.7, 9.57], [-6.93, 2.0, 9.57], [-8.67, 3.46, 9.85], [-6.93, 2.03, 11.91], [-8.67, 7.33, 12.15], [-8.67, 3.53, 12.15], [-6.93, 5.03, 12.4], [-8.67, 3.61, 14.46], [-6.93, 1.3, 14.71], [-6.93, 5.11, 14.71], [-8.67, 6.61, 14.96], [-6.93, 5.19, 17.01], [-8.67, 2.88, 17.26], [-8.67, 6.68, 17.26], [-6.93, 0.57, 17.51], [-8.67, 6.76, 19.57], [-6.93, 4.46, 19.82], [-6.93, 0.65, 19.82], [-8.67, 2.15, 20.07], [-6.95, 0.76, 22.16], [-8.72, 6.09, 22.54], [-8.66, 2.21, 22.33], [-7.03, 3.77, 22.73], [-8.58, 2.37, 25.26], [-0.13, 0.12, 25.18], [-0.1, 3.91, 25.0], [-8.72, 5.35, 25.38], [-9.96, 1.96, 41.36], [-2.16, 5.86, 41.36], [-2.16, 1.15, 40.42], [-9.96, 6.69, 40.43], [-0.87, 3.91, 39.52], [-3.46, 3.91, 39.51], [-2.17, 6.85, 38.61], [-9.97, 0.97, 38.61], [-9.97, 5.8, 37.63], [-2.16, 2.02, 37.63], [-2.17, 4.85, 36.75], [-9.96, 2.97, 36.75], [-0.86, 0.1, 35.8], [-3.46, 0.1, 35.8], [-2.16, 2.98, 34.86], [-9.96, 4.84, 34.86], [-9.96, 2.0, 33.93], [-2.16, 5.81, 33.93], [-2.16, 1.03, 32.99], [-9.96, 6.78, 32.99], [-0.86, 3.91, 32.08], [-3.46, 3.91, 32.07], [-2.17, 6.75, 31.08], [-9.98, 1.04, 31.13], [-9.96, 5.71, 30.24], [-2.17, 2.07, 30.29], [-2.25, 4.78, 28.96], [-10.07, 3.04, 29.04], [-0.91, 0.09, 28.58], [-3.46, 0.1, 28.57], [-2.02, 2.47, 27.45], [-9.19, 5.32, 27.37], [-4.76, 1.96, 41.36], [-7.36, 5.86, 41.36], [-7.36, 1.15, 40.42], [-4.76, 6.69, 40.43], [-6.06, 3.91, 39.52], [-8.66, 3.91, 39.51], [-7.37, 6.85, 38.61], [-4.77, 0.97, 38.61], [-4.77, 5.8, 37.63], [-7.36, 2.02, 37.63], [-7.37, 4.85, 36.75], [-4.76, 2.97, 36.75], [-6.06, 0.1, 35.8], [-8.66, 0.1, 35.8], [-7.36, 2.98, 34.86], [-4.76, 4.84, 34.86], [-4.76, 2.0, 33.93], [-7.36, 5.81, 33.93], [-7.36, 1.03, 32.99], [-4.76, 6.78, 32.99], [-6.06, 3.91, 32.08], [-8.66, 3.91, 32.08], [-7.34, 6.79, 31.14], [-4.76, 1.07, 31.08], [-4.75, 5.75, 30.29], [-7.36, 2.11, 30.23], [-7.25, 4.78, 29.06], [-4.67, 3.02, 28.94], [-6.04, 0.12, 28.58], [-8.67, 0.11, 28.66], [-8.12, 2.44, 27.33], [-4.93, 5.33, 27.47]], "relaxed_positions_A": [[-3.47, 6.51, 6.92], [-5.19, 4.13, 6.64], [-5.2, 0.28, 7.18], [-3.47, 1.85, 7.29], [-5.2, 0.47, 9.36], [-3.46, 5.7, 9.57], [-3.47, 2.0, 9.57], [-5.2, 3.46, 9.85], [-3.47, 2.03, 11.91], [-5.2, 7.33, 12.15], [-5.2, 3.53, 12.15], [-3.47, 5.03, 12.4], [-5.2, 3.61, 14.46], [-3.47, 1.3, 14.71], [-3.47, 5.11, 14.71], [-5.2, 6.61, 14.96], [-3.47, 5.19, 17.01], [-5.2, 2.88, 17.26], [-5.2, 6.68, 17.26], [-3.47, 0.57, 17.51], [-5.2, 6.76, 19.57], [-3.47, 4.46, 19.82], [-3.47, 0.65, 19.82], [-5.2, 2.15, 20.07], [-3.44, 0.75, 22.11], [-5.18, 6.11, 22.46], [-5.2, 2.24, 22.36], [-3.43, 3.69, 22.57], [-5.19, 2.42, 24.51], [-6.86, 0.05, 25.11], [-6.86, 3.8, 24.95], [-5.16, 5.26, 25.36], [-0.0, 6.51, 6.92], [-1.72, 4.13, 6.64], [-1.74, 0.28, 7.18], [-0.0, 1.85, 7.29], [-1.73, 0.47, 9.36], [-10.4, 5.7, 9.57], [-0.0, 2.0, 9.57], [-1.73, 3.46, 9.85], [0.0, 2.03, 11.91], [-1.73, 7.33, 12.15], [-1.73, 3.53, 12.15], [0.0, 5.03, 12.4], [-1.73, 3.61, 14.46], [0.0, 1.3, 14.71], [0.0, 5.11, 14.71], [-1.73, 6.61, 14.96], [0.0, 5.19, 17.01], [-1.73, 2.88, 17.26], [-1.73, 6.68, 17.26], [0.0, 0.57, 17.51], [-1.73, 6.76, 19.57], [0.0, 4.46, 19.82], [0.0, 0.65, 19.82], [-1.73, 2.15, 20.07], [-0.01, 0.75, 22.12], [-1.72, 6.05, 22.25], [-1.74, 2.21, 22.27], [-10.39, 3.62, 22.7], [-1.8, 2.43, 25.24], [-3.47, 0.09, 25.11], [-3.44, 3.9, 24.84], [-1.75, 5.27, 24.66], [-6.94, 6.51, 6.92], [-8.66, 4.13, 6.64], [-8.67, 0.28, 7.18], [-6.94, 1.85, 7.29], [-8.67, 0.47, 9.36], [-6.93, 5.7, 9.57], [-6.93, 2.0, 9.57], [-8.67, 3.46, 9.85], [-6.93, 2.03, 11.91], [-8.67, 7.33, 12.15], [-8.67, 3.53, 12.15], [-6.93, 5.03, 12.4], [-8.67, 3.61, 14.46], [-6.93, 1.3, 14.71], [-6.93, 5.11, 14.71], [-8.67, 6.61, 14.96], [-6.93, 5.19, 17.01], [-8.67, 2.88, 17.26], [-8.67, 6.68, 17.26], [-6.93, 0.57, 17.51], [-8.67, 6.76, 19.57], [-6.93, 4.46, 19.82], [-6.93, 0.65, 19.82], [-8.67, 2.15, 20.07], [-6.95, 0.73, 22.12], [-8.7, 6.07, 22.5], [-8.66, 2.2, 22.41], [-6.99, 3.75, 22.68], [-8.63, 2.35, 24.98], [-0.12, 0.08, 25.1], [-0.11, 3.91, 24.93], [-8.69, 5.32, 25.26], [-9.96, 1.92, 41.32], [-2.16, 5.82, 41.32], [-2.16, 1.1, 40.38], [-9.96, 6.64, 40.38], [-0.86, 3.87, 39.47], [-3.46, 3.87, 39.47], [-2.16, 6.81, 38.57], [-9.96, 0.92, 38.57], [-9.96, 5.75, 37.59], [-2.16, 1.98, 37.59], [-2.16, 4.81, 36.71], [-9.96, 2.92, 36.71], [-0.86, 0.06, 35.75], [-3.46, 0.06, 35.75], [-2.16, 2.93, 34.82], [-9.96, 4.8, 34.82], [-9.96, 1.96, 33.88], [-2.16, 5.77, 33.88], [-2.16, 0.99, 32.95], [-9.96, 6.74, 32.95], [-0.86, 3.86, 32.06], [-3.46, 3.86, 32.05], [-2.15, 6.75, 31.08], [-9.97, 0.98, 31.07], [-9.97, 5.66, 30.18], [-2.19, 2.04, 30.23], [-2.27, 4.78, 28.81], [-10.11, 2.97, 29.02], [-0.9, 0.06, 28.52], [-3.45, 0.06, 28.54], [-2.0, 2.44, 27.38], [-9.09, 5.22, 27.27], [-4.76, 1.92, 41.32], [-7.36, 5.82, 41.32], [-7.36, 1.1, 40.38], [-4.76, 6.64, 40.38], [-6.06, 3.87, 39.47], [-8.66, 3.87, 39.47], [-7.36, 6.81, 38.57], [-4.76, 0.92, 38.57], [-4.76, 5.75, 37.59], [-7.36, 1.98, 37.59], [-7.36, 4.81, 36.71], [-4.76, 2.92, 36.71], [-6.06, 0.06, 35.75], [-8.66, 0.06, 35.75], [-7.36, 2.93, 34.82], [-4.76, 4.8, 34.82], [-4.76, 1.96, 33.88], [-7.36, 5.77, 33.88], [-7.36, 0.99, 32.95], [-4.76, 6.74, 32.95], [-6.06, 3.86, 32.06], [-8.65, 3.86, 32.06], [-7.34, 6.75, 31.06], [-4.76, 0.99, 31.08], [-4.72, 5.69, 30.24], [-7.35, 2.06, 30.17], [-7.21, 4.73, 29.03], [-4.63, 2.92, 28.79], [-6.01, 0.06, 28.53], [-8.65, 0.06, 28.58], [-8.27, 2.45, 27.23], [-4.93, 5.28, 27.42]], "largest_force_eV_per_A": 0.05}, "notes_on_the_results": {"warnings": ["The slab of RbDyO₂ carries a field, by which its levels are put 0.49 eV lower at the interface than in its middle. The values are less sure for that."]}, "run_times": ["structure search with the learned potential PET-MAD and D3 (160 atoms): 365 s on 16 vCPUs (AMD EPYC).", "r²SCAN+rVV10 potentials and edges of a bulk crystal in our DFT code (4 atoms): 6 s on 16 vCPUs (AMD EPYC).", "HSE06 band edges of a bulk crystal in our DFT code (4 atoms): 16 s on 16 vCPUs (AMD EPYC).", "r²SCAN+rVV10 relaxation of a slab in our DFT code, 3 runs (160 atoms): 5,599 to 7,359 s each on 16 vCPUs (Intel Xeon).", "r²SCAN+rVV10 single point of a slab in our DFT code (160 atoms): 2,687 s on 60 vCPUs (Intel Xeon).", "r²SCAN+rVV10 relaxation of a slab in our DFT code, 6 runs (64 to 160 atoms): 136 to 1,680 s each on 16 vCPUs (Intel Xeon).", "r²SCAN+rVV10 single point of a slab in our DFT code, 4 runs (64 to 96 atoms): 56 to 169 s each on 16 vCPUs (Intel Xeon).", "r²SCAN+rVV10 single point of a slab in our DFT code, 2 runs (160 atoms): 317 to 654 s each on 60 vCPUs (Intel Xeon)."]}